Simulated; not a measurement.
{"formula": "Nb2Ni3Se8", "space_group": "Pbam", "property": "elastic stiffness", "method": {"name": "r²SCAN, from the stresses under strains of about 1% with the atoms relaxed, at 0 K", "program": "dft", "known_error": "In our tests of r²SCAN on semiconductors and insulators without moments, the bulk modulus was typically 6% from the measured one (167 crystals), and the shear modulus 4%, mostly too high (57). The strained cells have tetrahedra with Blöchl's correction."}, "notes": ["The constants are the independent ones, in Voigt's notation, with x along a and y in the plane of a and b.", "The first three moduli are a polycrystal's, as Hill's means of Reuss's and Voigt's bounds, and they give the sound speeds and the Debye temperature. The hydrostatic bulk modulus is a single crystal's, in the limit of zero pressure. The minimum conductivity is Cahill's estimate of what vibrations alone would carry in the same solid fully disordered, at high temperature, and isn't the crystal's.", "An elastically stable crystal can still have unstable vibrations."], "caution": "The crystal's structure or ground state is in some doubt; see the notes after the results.", "values": {"bulk_modulus_GPa": 31.5, "shear_modulus_GPa": 24.7, "young_modulus_GPa": 58.7, "poisson_ratio": 0.19, "elastically_stable": true, "elastic_constants_GPa": {"C11": 36.6, "C12": 12.6, "C13": 11.0, "C22": 63.5, "C23": 14.9, "C33": 147, "C44": 16.5, "C55": 19.8, "C66": 31.0}, "density_g_per_cm3": 5.88, "hydrostatic_bulk_modulus_GPa": 27.0, "bulk_modulus_bounds_GPa": [27.0, 36.0], "shear_modulus_bounds_GPa": [22.0, 27.4], "universal_anisotropy_index": 1.5, "bulk_over_shear_modulus": 1.28, "young_moduli_along_x_y_z_GPa": [33.6, 58.3, 141], "linear_compressibilities_along_x_y_z_per_TPa": [22.5, 10.3, 4.08], "longitudinal_sound_speed_km_per_s": 3.31, "transverse_sound_speed_km_per_s": 2.05, "mean_sound_speed_km_per_s": 2.26, "debye_temperature_K": 242, "minimum_lattice_thermal_conductivity_W_per_m_K": 0.53}, "structure": {"cell": {"a": 10.81, "b": 14.938, "c": 3.476}, "sites": [["Ni", "2a", 0, 0, 0], ["Ni", "4g", 0.1498, 0.2706, 0], ["Nb", "4h", 0.1888, 0.8746, 0.5], ["Se", "4g", 0.0133, 0.8441, 0], ["Se", "4g", 0.2145, 1.002, 0], ["Se", "4h", 0.0753, 0.3628, 0.5], ["Se", "4h", 0.2309, 0.7076, 0.5]], "relaxed_in": "r²SCAN", "starting_structure": "a guess, made by putting other elements into another crystal's structure, and relaxing or resizing it with learned potentials"}, "ground_state": {"method": "r²SCAN", "program": "dft", "energy_above_hull_meV_per_atom": 0, "magnetic_order": "none"}, "notes_on_the_results": {"notes": ["The remaining notes are on the crystal's structure and ground state.", "In r²SCAN, a gap as narrow as this crystal's is often half the real one, or less."]}, "run_times": {"this_property": ["r²SCAN relaxation in a fixed cell for the elastic constants, 7 runs (26 atoms, 408 k-points): from 60 s (4 steps) to 4.1 min (6 steps) on 16 vCPUs, summing to 17 min.", "r²SCAN single point for the elastic constants (26 atoms, 408 k-points): 81 s on 16 vCPUs (Intel Xeon).", "Together these used 5.0 vCPU-hours."]}}